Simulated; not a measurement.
{"series": "On LaF₃(0001), one La atom takes one NH₃ after another", "what_changes": "their number", "about": "These values are gathered from the members' own records, and the series may have further members that aren't given here. A pair of members is compared in the methods that have both. The methods disagree on it if two put it in opposite orders, each by more than any stated margin, and it's otherwise too close to tell if one is within that margin. Signs are counted likewise. A percentage is null where the mean size is within the margin. Agreement between methods doesn't show that they're right.", "quantities": [{"quantity": "the energy to take up the last ligand, in eV", "methods_and_checks": ["A model of a step in thermal atomic layer etching. Materials and reagents are varied systematically, so this pair needn't be a known or workable etch. Each value is the energy of its equation's right side less the left, so a large positive one is a very unfavourable step. What isn't in square brackets is a gas. Each gas is the one written molecule, though some would condense or form dimers, as those of Al and Ga do strongly. Plane-wave PAW DFT, with no zero-point terms. Learned potentials proposed the structures, r²SCAN+rVV10 converged them, and any other method is a single point on those. RPBE has no dispersion term, so can put a state that dispersion binds, as it does a large adsorbed molecule, far too high. This sort of step hasn't been checked against measurements on surfaces. With two or more ligands on the atom, one search alone can miss a far lower form. "], "members": [{"member": "1", "note": "[surface] + NH₃ → [La with 1 NH₃].", "r²SCAN+rVV10": -0.94, "HSE06-D3(BJ)": -0.91, "rev-vdW-DF2": -0.84, "RPBE": -0.44, "ωB97M-V": -0.93}, {"member": "2", "note": "[La with 1 NH₃] + NH₃ → [La with 2 NH₃]. By DFT, the surface with 2 NH₃ on its La atom is metastable by about 0.7 eV.", "r²SCAN+rVV10": -0.14, "HSE06-D3(BJ)": -0.11, "rev-vdW-DF2": -0.06, "RPBE": 0.48, "ωB97M-V": -0.16}], "agreement": {"margin": 0.03, "all methods but RPBE": {"on_each_member's_sign": {"agree": 2, "disagree": 0}, "on_each_pair's_order": {"agree": 1, "disagree": 0}}, "all methods": {"on_each_member's_sign": {"agree": 1, "disagree": 1}, "on_each_pair's_order": {"agree": 1, "disagree": 0}}, "HSE06-D3(BJ) against r²SCAN+rVV10": {"on_each_member's_sign": {"agree": 2, "disagree": 0}, "on_each_pair's_order": {"agree": 1, "disagree": 0}, "mean_difference": 0.03, "mean_absolute_difference_as_percent_of_the_mean_size": 5.6, "mean_absolute_difference_in_changes_between_members_as_percent_of_their_mean_size": 0.0}, "rev-vdW-DF2 against r²SCAN+rVV10": {"on_each_member's_sign": {"agree": 2, "disagree": 0}, "on_each_pair's_order": {"agree": 1, "disagree": 0}, "mean_difference": 0.09, "mean_absolute_difference_as_percent_of_the_mean_size": 16.7, "mean_absolute_difference_in_changes_between_members_as_percent_of_their_mean_size": 2.5}, "ωB97M-V against r²SCAN+rVV10": {"on_each_member's_sign": {"agree": 2, "disagree": 0}, "on_each_pair's_order": {"agree": 1, "disagree": 0}, "mean_difference": -0.005, "mean_absolute_difference_as_percent_of_the_mean_size": 2.8, "mean_absolute_difference_in_changes_between_members_as_percent_of_their_mean_size": 3.7}, "RPBE against r²SCAN+rVV10": {"on_each_member's_sign": {"agree": 1, "disagree": 1}, "on_each_pair's_order": {"agree": 1, "disagree": 0}, "mean_difference": 0.56, "mean_absolute_difference_as_percent_of_the_mean_size": 103.7, "mean_absolute_difference_in_changes_between_members_as_percent_of_their_mean_size": 15.0}}}, {"quantity": "the energy for the atom to leave with its ligands, in eV", "methods_and_checks": ["A model of a step in thermal atomic layer etching. Materials and reagents are varied systematically, so this pair needn't be a known or workable etch. Each value is the energy of its equation's right side less the left, so a large positive one is a very unfavourable step. What isn't in square brackets is a gas. Each gas is the one written molecule, though some would condense or form dimers, as those of Al and Ga do strongly. Plane-wave PAW DFT, with no zero-point terms. Learned potentials proposed the structures, r²SCAN+rVV10 converged them, and any other method is a single point on those. RPBE has no dispersion term, so can put a state that dispersion binds, as it does a large adsorbed molecule, far too high. This sort of step hasn't been checked against measurements on surfaces. With two or more ligands on the atom, one search alone can miss a far lower form. "], "members": [{"member": "1", "note": "[La with 1 NH₃] → [vacancy] + LaF₃(NH₃).", "r²SCAN+rVV10": 6.29, "HSE06-D3(BJ)": 5.83, "rev-vdW-DF2": 5.26, "RPBE": 2.76, "ωB97M-V": 6.46}, {"member": "2", "note": "[La with 2 NH₃] → [vacancy] + LaF₃(NH₃)₂. By DFT, the surface with 2 NH₃ on its La atom is metastable by about 0.7 eV.", "r²SCAN+rVV10": 5.62, "HSE06-D3(BJ)": 5.12, "rev-vdW-DF2": 4.56, "RPBE": 1.68, "ωB97M-V": 5.77}], "agreement": {"margin": 0.03, "all methods but RPBE": {"on_each_member's_sign": {"agree": 2, "disagree": 0}, "on_each_pair's_order": {"agree": 1, "disagree": 0}}, "all methods": {"on_each_member's_sign": {"agree": 2, "disagree": 0}, "on_each_pair's_order": {"agree": 1, "disagree": 0}}, "HSE06-D3(BJ) against r²SCAN+rVV10": {"on_each_member's_sign": {"agree": 2, "disagree": 0}, "on_each_pair's_order": {"agree": 1, "disagree": 0}, "mean_difference": -0.48, "mean_absolute_difference_as_percent_of_the_mean_size": 8.1, "mean_absolute_difference_in_changes_between_members_as_percent_of_their_mean_size": 6.0}, "rev-vdW-DF2 against r²SCAN+rVV10": {"on_each_member's_sign": {"agree": 2, "disagree": 0}, "on_each_pair's_order": {"agree": 1, "disagree": 0}, "mean_difference": -1.05, "mean_absolute_difference_as_percent_of_the_mean_size": 17.5, "mean_absolute_difference_in_changes_between_members_as_percent_of_their_mean_size": 4.5}, "ωB97M-V against r²SCAN+rVV10": {"on_each_member's_sign": {"agree": 2, "disagree": 0}, "on_each_pair's_order": {"agree": 1, "disagree": 0}, "mean_difference": 0.16, "mean_absolute_difference_as_percent_of_the_mean_size": 2.7, "mean_absolute_difference_in_changes_between_members_as_percent_of_their_mean_size": 3.0}, "RPBE against r²SCAN+rVV10": {"on_each_member's_sign": {"agree": 2, "disagree": 0}, "on_each_pair's_order": {"agree": 1, "disagree": 0}, "mean_difference": -3.74, "mean_absolute_difference_as_percent_of_the_mean_size": 62.7, "mean_absolute_difference_in_changes_between_members_as_percent_of_their_mean_size": 61.2}}}, {"quantity": "the energy of the whole removal from this site, in eV", "methods_and_checks": ["A model of a step in thermal atomic layer etching. Materials and reagents are varied systematically, so this pair needn't be a known or workable etch. Each value is the energy of its equation's right side less the left, so a large positive one is a very unfavourable step. What isn't in square brackets is a gas. Each gas is the one written molecule, though some would condense or form dimers, as those of Al and Ga do strongly. Plane-wave PAW DFT, with no zero-point terms. Learned potentials proposed the structures, r²SCAN+rVV10 converged them, and any other method is a single point on those. RPBE has no dispersion term, so can put a state that dispersion binds, as it does a large adsorbed molecule, far too high. This sort of step hasn't been checked against measurements on surfaces. With two or more ligands on the atom, one search alone can miss a far lower form. "], "members": [{"member": "1", "note": "[surface] + NH₃ → [vacancy] + LaF₃(NH₃).", "r²SCAN+rVV10": 5.35, "HSE06-D3(BJ)": 4.92, "rev-vdW-DF2": 4.42, "RPBE": 2.32, "ωB97M-V": 5.53}, {"member": "2", "note": "[surface] + 2 NH₃ → [vacancy] + LaF₃(NH₃)₂.", "r²SCAN+rVV10": 4.53, "HSE06-D3(BJ)": 4.11, "rev-vdW-DF2": 3.66, "RPBE": 1.72, "ωB97M-V": 4.68}], "agreement": {"margin": 0.03, "all methods but RPBE": {"on_each_member's_sign": {"agree": 2, "disagree": 0}, "on_each_pair's_order": {"agree": 1, "disagree": 0}}, "all methods": {"on_each_member's_sign": {"agree": 2, "disagree": 0}, "on_each_pair's_order": {"agree": 1, "disagree": 0}}, "HSE06-D3(BJ) against r²SCAN+rVV10": {"on_each_member's_sign": {"agree": 2, "disagree": 0}, "on_each_pair's_order": {"agree": 1, "disagree": 0}, "mean_difference": -0.425, "mean_absolute_difference_as_percent_of_the_mean_size": 8.6, "mean_absolute_difference_in_changes_between_members_as_percent_of_their_mean_size": 1.2}, "rev-vdW-DF2 against r²SCAN+rVV10": {"on_each_member's_sign": {"agree": 2, "disagree": 0}, "on_each_pair's_order": {"agree": 1, "disagree": 0}, "mean_difference": -0.9, "mean_absolute_difference_as_percent_of_the_mean_size": 18.2, "mean_absolute_difference_in_changes_between_members_as_percent_of_their_mean_size": 7.3}, "ωB97M-V against r²SCAN+rVV10": {"on_each_member's_sign": {"agree": 2, "disagree": 0}, "on_each_pair's_order": {"agree": 1, "disagree": 0}, "mean_difference": 0.165, "mean_absolute_difference_as_percent_of_the_mean_size": 3.3, "mean_absolute_difference_in_changes_between_members_as_percent_of_their_mean_size": 3.7}, "RPBE against r²SCAN+rVV10": {"on_each_member's_sign": {"agree": 2, "disagree": 0}, "on_each_pair's_order": {"agree": 1, "disagree": 0}, "mean_difference": -2.92, "mean_absolute_difference_as_percent_of_the_mean_size": 59.1, "mean_absolute_difference_in_changes_between_members_as_percent_of_their_mean_size": 26.8}}}, {"quantity": "the energy of the whole removal from the bulk crystal, in eV", "methods_and_checks": ["A model of a step in thermal atomic layer etching. Materials and reagents are varied systematically, so this pair needn't be a known or workable etch. Each value is the energy of its equation's right side less the left, so a large positive one is a very unfavourable step. What isn't in square brackets is a gas. Each gas is the one written molecule, though some would condense or form dimers, as those of Al and Ga do strongly. Plane-wave PAW DFT, with no zero-point terms. Learned potentials proposed the structures, r²SCAN+rVV10 converged them, and any other method is a single point on those. RPBE has no dispersion term, so can put a state that dispersion binds, as it does a large adsorbed molecule, far too high. This sort of step hasn't been checked against measurements on surfaces. With two or more ligands on the atom, one search alone can miss a far lower form. "], "members": [{"member": "1", "note": "[La's share of the crystal] + NH₃ → LaF₃(NH₃).", "r²SCAN+rVV10": 3.62, "HSE06-D3(BJ)": 3.46, "rev-vdW-DF2": 3.02, "RPBE": 1.65, "ωB97M-V": 3.76}, {"member": "2", "note": "[La's share of the crystal] + 2 NH₃ → LaF₃(NH₃)₂.", "r²SCAN+rVV10": 2.8, "HSE06-D3(BJ)": 2.64, "rev-vdW-DF2": 2.27, "RPBE": 1.06, "ωB97M-V": 2.92}], "agreement": {"margin": 0.03, "all methods but RPBE": {"on_each_member's_sign": {"agree": 2, "disagree": 0}, "on_each_pair's_order": {"agree": 1, "disagree": 0}}, "all methods": {"on_each_member's_sign": {"agree": 2, "disagree": 0}, "on_each_pair's_order": {"agree": 1, "disagree": 0}}, "HSE06-D3(BJ) against r²SCAN+rVV10": {"on_each_member's_sign": {"agree": 2, "disagree": 0}, "on_each_pair's_order": {"agree": 1, "disagree": 0}, "mean_difference": -0.16, "mean_absolute_difference_as_percent_of_the_mean_size": 5.0, "mean_absolute_difference_in_changes_between_members_as_percent_of_their_mean_size": 0.0}, "rev-vdW-DF2 against r²SCAN+rVV10": {"on_each_member's_sign": {"agree": 2, "disagree": 0}, "on_each_pair's_order": {"agree": 1, "disagree": 0}, "mean_difference": -0.565, "mean_absolute_difference_as_percent_of_the_mean_size": 17.6, "mean_absolute_difference_in_changes_between_members_as_percent_of_their_mean_size": 8.5}, "ωB97M-V against r²SCAN+rVV10": {"on_each_member's_sign": {"agree": 2, "disagree": 0}, "on_each_pair's_order": {"agree": 1, "disagree": 0}, "mean_difference": 0.13, "mean_absolute_difference_as_percent_of_the_mean_size": 4.0, "mean_absolute_difference_in_changes_between_members_as_percent_of_their_mean_size": 2.4}, "RPBE against r²SCAN+rVV10": {"on_each_member's_sign": {"agree": 2, "disagree": 0}, "on_each_pair's_order": {"agree": 1, "disagree": 0}, "mean_difference": -1.85, "mean_absolute_difference_as_percent_of_the_mean_size": 57.8, "mean_absolute_difference_in_changes_between_members_as_percent_of_their_mean_size": 28.0}}}]}